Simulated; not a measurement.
{"formula": "RaCrN3", "space_group": "P2_1/m", "property": "magnetic ground state among collinear orders", "method": {"name": "r²SCAN", "program": "dft", "known_error": "On metals of V to Ni other than oxides and halides in our tests, it told rightly whether a magnet has a net moment or is an antiferromagnet in 82 of 96, made strong magnets' net moments 14% too large on average, and gave moments to 13 of 22 that have no magnetic order."}, "notes": ["The moments are spins alone, and a site's is that within a sphere whose radius is about 0.4 of its atom's shortest bond.", "A label such as N1 counts that element's sites, in the structure's order.", "The values with spin–orbit coupling rest on a further run, with no atom moved and the spins started along c. All the others leave it out.", "The polarisation is averaged over about 0.1 eV.", "Nearly all the compounds of Ra from which the hull is built are copies of like elements' compounds, so a missing competing phase is likelier than usual.", "r²SCAN can give a metal moments that are too large, or that the real one lacks, and can choose the wrong order."], "caution": "Some of these results are doubtful; see the notes after them.", "structure": {"cell": {"a": 4.196, "b": 5.856, "c": 6.597, "beta": 103.24}, "sites": [["Ra", "2e", 0.3882, 0.25, 0.7246], ["Cr", "2e", 0.0797, 0.25, 0.1615], ["N", "2a", 0, 0, 0], ["N", "2e", 0.4902, 0.25, 0.305], ["N", "2e", 0.8056, 0.25, 0.3561]], "relaxed_in": "r²SCAN", "starting_structure": "a guess, made by putting other elements into another crystal's structure, with its cell estimated from like compounds, by learned potentials and a fit to DFT's volumes"}, "values": {"magnetic_order": "ferromagnetic", "kind_of_order_is_decided_in_this_method": true, "net_moment_μB_per_formula_unit": 1.0, "magnetisation_T": 0.15, "site_moments_μB": {"Cr": 1.17, "N1": -0.19, "N2": -0.09, "N3": -0.09}, "spin_polarisation_at_fermi_level_percent": 100, "whole_band_gap_of_the_insulating_spin_eV": 0.5, "with_spin_orbit": {"sizes_of_spin_moments_μB": {"Cr": 1.17, "N": 0.13}, "net_spin_moment_μB_per_formula_unit": 1.0}, "without_it_on_the_same_k_points": {"sizes_of_spin_moments_μB": {"Cr": 1.17, "N": 0.13}, "net_spin_moment_μB_per_formula_unit": 1.0}, "list_of_orders": [{"order": "parallel spins", "energy_meV_per_magnetic_atom": 0}, {"order": "spins opposed in none of the Cr–Cr pairs at 3.59 Å, none at 4.20 Å, all at 5.51 Å and all at 6.60 Å", "energy_meV_per_magnetic_atom": 4.9}, {"order": "spins opposed in half of the Cr–Cr pairs at 3.59 Å, none at 4.20 Å, half at 5.51 Å and none at 6.60 Å (0.8 μB on Cr)", "energy_meV_per_magnetic_atom": 99}, {"order": "spins opposed in half of the Cr–Cr pairs at 3.59 Å, none at 4.20 Å, half at 5.51 Å and all at 6.60 Å (0.8 μB on Cr)", "energy_meV_per_magnetic_atom": 102}, {"order": "spins opposed in all of the Cr–Cr pairs at 3.59 Å, none at 4.20 Å, none at 5.51 Å and all at 6.60 Å (0.6 μB on Cr)", "energy_meV_per_magnetic_atom": 168}]}, "ground_state": {"method": "r²SCAN", "program": "dft", "energy_above_hull_meV_per_atom": 26}, "notes_on_the_results": {"notes": ["By their coarse meshes of k-points, the list's energies can be several meV off.", "The pairs that N bridges at over 140° are Cr–N–Cr at 3.59 Å (180°).", "This is the lowest state found from 19 collinear starts. The list's distances and energies, per Cr, are from rougher runs with fewer k-points, on the structure relaxed from parallel spins. With the two compared states relaxed and with the full k-points, the best other state lies 4.5 meV per Cr higher. The list leaves out further states, from +168 up.", "It is a half-metal, with its gap in the minority spin.", "The ground state's bands, in r²SCAN, touch or overlap only slightly, and that functional can close a real gap."]}}